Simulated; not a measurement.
{"subject": "a clean grain boundary", "material": "CoSi (B20)", "boundary": "Σ9 (221) twin boundary", "method": "Plane-wave PAW DFT in our DFT code, at 0 K, without vibrations or spin–orbit coupling, with r²SCAN from a ferromagnetic start, as it made the boundary magnetic. The cell is a periodic bicrystal of 144 atoms, with two equivalent boundaries about 13 Å apart. r²SCAN relaxed its atoms (to 0.01 eV/Å, from a shaken start in place of the program's test for saddles) and its third vector, with the other two held at r²SCAN's bulk lattice. The boundary's energy is the bicrystal's excess over the perfect crystal, on the same k-points in the plane. The work of separation is the energy to part one boundary into two faces in the same repeat, so it has no plastic work and no larger reconstruction. The faces are as the cut leaves them, and may keep part of the boundary. r²SCAN relaxed the faces on a coarser mesh, and their energy is on the bicrystal's. The values in PBEsol and RPBE are single points on r²SCAN's structures, scaled evenly to each method's own bulk volume. The bicrystal's mesh has 64 k-points, a Gaussian smearing of 0.15 eV is extrapolated to none, and the smooth cutoff's middle is 510 eV in r²SCAN, 450 eV in PBEsol and 450 eV in RPBE. The search for lower electronic states was on for these energies.", "search": "Potentials only proposed the structures. 2,140 trials, many with annealing, varied the grains' slide and the boundary's number of atoms, in one coincidence cell alone, at the crystal's own composition. Most ran on the learned potential NEP89, and the learned potential PET-MAD ranked the best. The first two searches, which were independent, ended on the same energy. r²SCAN relaxed 3 candidates, and this is the lowest that ended soundly, or the simplest within 0.003 J/m² plus 0.7% of it. The cut is the weakest that the potential found among 127 flat and wavy ones, with the two weakest compared in r²SCAN.", "lab_check": "Our energies of conducting compounds' boundaries have no lab check, as we found no usable measurement.", "our_tests": "These are of samples from all our crystals. Of 62 boundaries searched again, about three times as long and from other seeds, 4 fell by 3 to 5% in energy and no other by over 1%. In 30, grains 1.7 times as thick changed the energy by 1.3% on average (at most 6.5%), and the excess volume by 0.03 Å (10% of its mean). Relaxing 13 again, with no symmetry and the program's own tolerances and test for saddles, left 12 within 0.5%, while one grain of the other transformed. On six, VASP's r²SCAN was within 3% of our DFT code's in the work of separation, and in the energy within 4%, or 0.003 J/m² for a twin of 0.02.", "doubts": ["Its work of separation is an upper bound, as a larger repeat or a further search may find a weaker cut.", "Some of these results are doubtful; see the notes after them."], "geometry": {"relation": "The upper grain is the lower one turned by 180° about the boundary's normal.", "disorientation_deg": 67.1, "lower_grain's_directions": {"x": "[1-10]", "y": "[11-4]"}, "r²SCAN_lattice_constants_A": [4.382, 4.382, 4.382], "in_series": ["twins by 180° on planes through [1-10], at 141.1° (twice the plane's angle to (001))"]}, "boundary_energy_J_m2": {"r²SCAN": 1.235, "PBEsol": 1.254, "RPBE": 1.079}, "work_of_separation_J_m2": {"r²SCAN": 3.48, "PBEsol": 4.3, "RPBE": 3.16}, "agreement": "The methods agree on the sign of the boundary's energy, and span 14% of r²SCAN's value. The methods agree on the sign of the work of separation, and span 33% of r²SCAN's value.", "r²SCAN_plain_faces": {"about": "r²SCAN relaxed the perfect crystal's slab, 14 Å thick or more and in its smallest repeat, at the flat cut on this plane that the potential found weakest. Where the grains' planes differ, it's the mean of their two slabs. The work to those faces is the work of that cleaving less the boundary's energy.", "work_of_cleaving_the_perfect_crystal_J_m2": 4.6, "work_of_separation_to_those_faces_J_m2": 3.36}, "r²SCAN_form": {"about": "A bond joins unlike atoms within 2.99 Å, so any between like atoms go uncounted. An atom is disturbed if its nearest shells, of twelve or more atoms, lie, as a root mean square, over a tenth of the shortest bond from their places in either grain. A hole's radius is the distance from its middle to the nearest nucleus. Counts are for one boundary.", "excess_volume_A3_per_A2": 0.31, "repeat_in_coincidence_cells": 1, "repeat's_area_A2": 57.6, "the_boundary's_plane_is": "no mirror or glide plane", "disturbed_atoms_per_nm2": 38.2, "net_bonds_missing_per_nm2": 8.7, "bonds_cut_in_separation_per_nm2": 33.0, "shortest_distances_A": {"bicrystal": {"Co–Co": 2.53, "Co–Si": 2.12, "Si–Si": 2.57}, "bulk": {"Co–Co": 2.7, "Co–Si": 2.29, "Si–Si": 2.71}}, "roomiest_hole's_radius_A": {"bicrystal": 1.96, "bulk": 1.79}}, "r²SCAN_sites": {"about": "The 12 most disturbed of the boundary's unlike sites, and then the bulk's.", "columns": ["element", "height_over_the_boundary_A", "in_each_repeat", "bonds", "shortest_bond_A", "mean_bond_A", "voronoi_volume_A3", "bader_charge_e", "moment_muB"], "rows": [["Si", 0.8, 1, 6, 2.18, 2.28, 11.1, 0.48, -0.01], ["Si", -0.15, 1, 7, 2.32, 2.38, 11.3, 0.43, 0.0], ["Co", -0.09, 1, 6, 2.24, 2.3, 10.5, -0.62, -0.11], ["Co", 1.2, 1, 6, 2.12, 2.28, 10.1, -0.96, 0.2], ["Si", -0.13, 1, 7, 2.34, 2.45, 12.0, 0.41, -0.01], ["Co", 0.86, 1, 6, 2.22, 2.31, 10.9, -0.63, -0.06], ["Co", -1.14, 1, 5, 2.18, 2.22, 11.1, -0.68, -0.41], ["Si", -0.66, 1, 7, 2.12, 2.44, 11.4, 0.75, -0.02], ["Co", -0.1, 1, 8, 2.38, 2.5, 12.2, -0.21, 0.57], ["Si", -1.08, 1, 6, 2.22, 2.32, 11.8, 0.56, 0.01], ["Co", -0.9, 1, 6, 2.22, 2.32, 11.1, -0.59, 0.25], ["Co", -1.46, 1, 7, 2.27, 2.37, 10.8, -0.57, -0.12], ["Co", "bulk", null, 7, 2.29, 2.35, 10.5, -0.53, 0.0], ["Si", "bulk", null, 7, 2.29, 2.35, 10.6, 0.53, 0.0]]}, "r²SCAN_other_forms": [{"repeat_in_coincidence_cells": 1, "boundary_energy_J_m2": 1.284, "excess_volume_A3_per_A2": 0.21}, {"repeat_in_coincidence_cells": 1, "boundary_energy_J_m2": 1.3, "excess_volume_A3_per_A2": 0.27}], "r²SCAN_structure": {"about": "The relaxed bicrystal, in Cartesian Å. One boundary lies at z = 13.45, and the other at about 0.", "cell": [[6.198, 0.0, 0.0], [3.099, 9.296, 0.0], [0.0, 0.0, 26.906]], "atoms": ["Si 2.97 8.80 0.80", "Co 3.66 6.60 0.86", "Si 2.14 1.09 1.18", "Co 1.46 3.25 1.20", "Co 5.22 4.42 1.21", "Si 5.73 2.07 1.34", "Si 6.70 8.14 1.43", "Co 7.34 5.89 1.60", "Si 3.06 4.70 2.06", "Co 3.66 2.43 2.22", "Co 4.52 8.49 2.47", "Si 5.18 6.27 2.59", "Co 5.16 0.28 2.71", "Si 2.64 7.21 2.85", "Si 6.73 4.11 3.01", "Co 1.21 1.74 3.21", "Si 3.06 0.51 3.61", "Co 6.74 7.58 3.70", "Co 4.53 4.36 3.86", "Si 5.19 2.15 4.05", "Co 2.09 5.45 4.20", "Si 2.67 3.12 4.33", "Si 3.61 9.24 4.44", "Co 4.28 6.94 4.62", "Si 6.16 5.70 5.07", "Co 6.73 3.46 5.18", "Co 4.54 0.22 5.36", "Si 8.28 7.31 5.53", "Co 2.09 1.31 5.67", "Si 5.76 8.27 5.80", "Si 3.64 5.11 5.88", "Co 4.28 2.81 6.07", "Si 6.15 1.56 6.52", "Co 3.63 8.62 6.64", "Co 7.64 5.39 6.82", "Si 2.10 3.18 6.98", "Co 5.19 6.47 7.13", "Si 5.76 4.15 7.25", "Si 3.64 0.98 7.35", "Co 7.38 7.97 7.56", "Si 3.06 6.73 8.00", "Co 3.64 4.49 8.09", "Co 1.44 1.26 8.26", "Si 5.18 8.34 8.46", "Co 5.18 2.34 8.57", "Si 5.76 0.01 8.73", "Si 6.73 6.14 8.82", "Co 7.39 3.85 9.00", "Si 3.06 2.59 9.43", "Co 3.63 0.36 9.57", "Co 4.55 6.43 9.79", "Si 5.18 4.21 9.92", "Co 8.29 7.48 10.05", "Si 2.69 5.18 10.16", "Si 6.74 2.03 10.21", "Co 4.28 8.97 10.50", "Si 6.14 7.75 10.92", "Co 6.77 5.51 11.03", "Co 4.50 2.31 11.21", "Si 5.16 0.06 11.37", "Co 2.14 3.39 11.48", "Si 2.63 1.03 11.71", "Si 3.66 7.20 11.87", "Co 4.36 4.91 11.99", "Co 0.49 1.42 12.32", "Si 6.22 3.60 12.37", "Co 7.61 7.44 12.55", "Si 2.27 5.25 12.79", "Si 3.53 3.02 13.30", "Si 5.72 6.27 13.33", "Co 5.07 8.58 13.35", "Co 4.24 0.75 13.36", "Si 6.32 0.49 14.25", "Co 5.64 2.70 14.31", "Si 7.15 8.21 14.63", "Co 7.83 6.05 14.65", "Co 4.08 4.88 14.66", "Si 3.56 7.23 14.79", "Si 2.60 1.16 14.88", "Co 1.96 3.41 15.06", "Si 6.24 4.60 15.52", "Co 5.64 6.86 15.67", "Co 4.78 0.81 15.92", "Si 4.12 3.03 16.04", "Co 4.14 9.02 16.16", "Si 6.66 2.08 16.31", "Si 2.57 5.18 16.46", "Co 8.09 7.55 16.67", "Si 6.23 8.79 17.07", "Co 2.56 1.72 17.15", "Co 4.76 4.94 17.31", "Si 4.11 7.15 17.51", "Co 7.21 3.85 17.66", "Si 6.63 6.17 17.78", "Si 5.68 0.06 17.89", "Co 5.01 2.36 18.08", "Si 3.14 3.60 18.52", "Co 2.56 5.84 18.64", "Co 4.76 9.07 18.81", "Si 1.02 1.99 18.99", "Co 7.21 7.99 19.12", "Si 3.53 1.02 19.26", "Si 5.66 4.18 19.33", "Co 5.01 6.48 19.53", "Si 3.15 7.74 19.97", "Co 5.66 0.68 20.10", "Co 1.66 3.91 20.28", "Si 7.20 6.11 20.43", "Co 4.11 2.83 20.58", "Si 3.53 5.15 20.71", "Si 5.66 8.32 20.81", "Co 1.92 1.32 21.01", "Si 6.24 2.57 21.45", "Co 5.65 4.80 21.54", "Co 7.86 8.04 21.71", "Si 4.12 0.96 21.91", "Co 4.12 6.96 22.02", "Si 3.54 9.29 22.18", "Si 2.57 3.15 22.27", "Co 1.91 5.44 22.45", "Si 6.24 6.71 22.89", "Co 5.67 8.94 23.03", "Co 4.75 2.87 23.24", "Si 4.11 5.09 23.38", "Co 1.00 1.81 23.51", "Si 6.60 4.11 23.62", "Si 2.56 7.27 23.66", "Co 5.02 0.32 23.96", "Si 3.16 1.54 24.37", "Co 2.53 3.78 24.48", "Co 4.80 6.98 24.66", "Si 4.14 9.24 24.83", "Co 7.16 5.90 24.93", "Si 6.67 8.27 25.17", "Si 5.63 2.09 25.32", "Co 4.93 4.39 25.44", "Co 8.81 7.87 25.77", "Si 3.08 5.70 25.83", "Co 1.69 1.86 26.00", "Si 7.03 4.05 26.24", "Si 5.77 6.27 26.76", "Si 3.57 3.03 26.78", "Co 4.23 0.72 26.80", "Co 5.05 8.55 26.82"]}, "notes_on_the_results": {"doubts": ["r²SCAN gives this crystal's boundaries and faces moments that are weaker or absent in our other methods, and which may be its error. ", "In r²SCAN the bicrystal is spin-polarised.", "In r²SCAN, PBEsol and RPBE the cleaved cell is spin-polarised."]}, "run_times": ["search for the boundary's low forms, on the learned potential NEP89 (in LAMMPS) and the learned potential PET-MAD, 2 runs: 1,313 to 1,449 s each on 16 vCPUs (Intel Xeon).", "r²SCAN relaxation of the bulk, in our DFT code (8 atoms): 51 s on 16 vCPUs (AMD EPYC).", "r²SCAN relaxation of one form of the boundary, with single points of it and of the perfect crystal, in our DFT code, 6 runs (144 atoms): 449 to 8,315 s each on 32 vCPUs (AMD EPYC, Intel Xeon).", "r²SCAN single points of the bicrystal and the perfect crystal, in our DFT code, 2 runs (144 atoms): 6,063 to 8,610 s each on 32 vCPUs (AMD EPYC, AMD EPYC 9755).", "search for the weakest cut, on the learned potential PET-MAD, 2 runs (144 atoms): 105 to 158 s each on 16 vCPUs (Intel Xeon).", "r²SCAN relaxation and single point of the cleaved cell, in our DFT code, 4 runs (144 atoms): 11,053 to 16,088 s each on 32 vCPUs (AMD EPYC, Intel Xeon).", "PBEsol relaxation of the bulk, in our DFT code (8 atoms): 31 s on 16 vCPUs (AMD EPYC).", "PBEsol single points of the bicrystal and the perfect crystal, in our DFT code (144 atoms): 41 s on one H100.", "PBEsol single point of the cleaved cell, in our DFT code (144 atoms): 92 s on one H100.", "RPBE relaxation of the bulk, in our DFT code (8 atoms): 30 s on 16 vCPUs (AMD EPYC).", "RPBE single points of the bicrystal and the perfect crystal, in our DFT code (144 atoms): 60 s on one H100.", "RPBE single point of the cleaved cell, in our DFT code (144 atoms): 96 s on one H100.", "r²SCAN single points of the bicrystal and the perfect crystal, in our DFT code, 2 runs (144 atoms): 172 to 173 s each on one H100.", "search for the perfect crystal's weakest flat cut, on the learned potential PET-MAD (80 atoms): 59 s on 8 vCPUs (AMD EPYC).", "r²SCAN relaxation and single point of the cleaved cell, in our DFT code (80 atoms): 92 s on one H100."]}